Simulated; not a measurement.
{"formula": "MnGa5", "space_group": "I4/mcm", "property": "magnetocrystalline anisotropy and orbital moments", "method": {"name": "r²SCAN with spin–orbit coupling, in the projected form, by second variation, summed by tetrahedra", "program": "dft", "known_error": "On 20 ferromagnetic metals in our tests, given their measured structures and orders, it had the measured easy direction for 16 and the anisotropy constant within a factor of two for 10, but another order can reverse its sign. r²SCAN has no unique form for spins that can tilt. On 60 random magnets with small cells, in the DFT code but with smearing, older PAW data and coarser k-meshes, the spin–orbit part in its multicollinear form, which we trust less, differed from the projected form's by a median of 21%, and had the other sign for 6. In the projected form, second variation came within 10% of self-consistent runs for 56 of the 58 of those that had both."}, "notes": ["In the calculated order, spins are opposed in all of the Mn–Mn pairs at 4.55 Å and in none at 4.88 Å. The real crystal's pattern can be another.", "The anisotropy is for 0 K, and includes the dipolar energy. We haven't tested the orbital moments against measurements.", "An element's sites are numbered as they come in the structure.", "The remaining notes are on the crystal's structure and ground state.", "r²SCAN can give a metal moments that are too large, or that the real one lacks, and can choose the wrong order."], "structure": {"cell": {"a": 6.44, "c": 9.763}, "sites": [["Mn", "4a", 0, 0, 0.25], ["Ga", "4c", 0, 0, 0], ["Ga", "16l", 0.1541, 0.6541, 0.143]], "relaxed_in": "r²SCAN", "starting_structure": "a guess, made by putting other elements into another crystal's structure, and relaxing or resizing it with learned potentials"}, "values": {"anisotropy_constant_MJ_per_m3": -0.084, "anisotropy_energy_meV_per_magnetic_atom": -0.053, "easy_plane_at_right_angles_to": "c", "direction_is_clear_of_the_k_point_error": true, "orbital_moments_μB": {"spins along c": {"Mn": 0.015}, "spins along a": {"Mn": 0.016}}}, "ground_state": {"method": "r²SCAN", "program": "dft", "energy_above_hull_meV_per_atom": 89, "magnetic_order": "antiferromagnetic"}, "notes_on_the_results": {"notes": ["Spin–orbit coupling is added to the collinear state by second variation. In r²SCAN the spin moments within atomic spheres are Mn ±2.92, Ga1 ±0.05 μB.", "The spins lie in the plane at right angles to c. Along c they cost 0.053 meV per magnetic atom more, so K = −0.084 MJ/m³, to within about 0.005 from the k-points and how they are summed.", "In meV per magnetic atom, the energy along a less that along c is made of −0.070 from spin–orbit coupling in second variation with smearing, +0.003 from removing the smearing and +0.015 from the dipolar fields between the atoms (without a sample's shape). Half the change in each element's spin–orbit energy is Mn −0.093, Ga +0.022. That splits what two elements cause together equally between them, and would add up to the first part if second order were exact.", "Orbital moments are means over a site's atoms, projected on orthogonalised (Löwdin) atomic orbitals, in second variation, and positive where parallel to the atom's spin.", "The dipolar part is summed over the spin density of the run without spin–orbit coupling. It leaves out each atom's field on itself, taking an atom to be all the points that lie nearest to it. With touching spheres as the atoms, it would be +0.013 meV per magnetic atom, in place of +0.015.", "In its projected form, r²SCAN sees the spin density only along the direction that is being tested, so a tilt of the spins away from that direction has no exchange field.", "The finest k-mesh has 864 points. The directions' energies are summed on it by tetrahedra, which have no smearing but converge more slowly with the k-mesh. The density, the spin and orbital moments and the elements' shares have a Gaussian smearing of 0.1 eV. The PAW data and the cutoff, of 528 eV, are the defaults of the DFT code."]}, "run_times": {"this_property": ["r²SCAN single point (24 atoms, 108 k-points, spin-polarised): 13 s on 8 vCPUs (Intel Xeon).", "NumPy and SciPy, dipolar sum over the spin density: 7 s on 8 vCPUs (Intel Xeon).", "r²SCAN single point with force-theorem magnetic anisotropy, continued from the converged state (24 atoms, 108 k-points, 864-point k-mesh for the non-self-consistent bands, spin-polarised): 3.8 min on 8 vCPUs (Intel Xeon).", "Together these used 33 vCPU-minutes."]}}